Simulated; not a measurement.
{"material": "Pmn2₁ AgCd₂GaS₄(100) on P3₁21 BiPO₄(10-10)", "family": "junctions of semiconductors and insulators", "design": {"substrate": "BiPO4", "film": "AgCd2GaS4", "fit": 1}, "method": "One abrupt interface between two stoichiometric slabs in vacuum, at 0 K, with the film strained to the substrate. Indices are on the axes of each space group's standard setting. Each crystal was relaxed beforehand in r²SCAN+rVV10 in VASP. The learned potential PET-MAD ranked its faces and endings, and with D3 chose the arrangement, and but for magnetic metals and some other magnets set the film's thinning and inner displacements and each slab's far face, which DFT holds as they are. r²SCAN+rVV10 in our DFT code (PAW, 480 eV, dipole correction) relaxed up to 6 Å on each side of the interface, and the same atoms of each slab alone, for up to three pairs of endings. The values are those of the pair with the highest work of separation less the cost of its two cuts, which is the potential's less what the bare slabs gain in DFT. A further search with PET-MAD and D3 then tried BiPO₄(10-10) with further neutral cuts. Its best pair of endings was relaxed in the same way, with its next if that was within 0.5 J/m², unless the potential put them over 1.5 J/m² behind the first search's best. They're ranked against single points of the first search's leading pair on that build, whose relaxed bare film they use where they share it. In that ranking the cuts' costs are from the bare slabs' DFT energies. Any lead of under 0.4 J/m² then counts as a tie, as does one against a further pair that rests on the cost of a slab whose two faces are unlike. Band edges are those of the unstrained bulk crystals in HSE06, plus any spin–orbit shift, lined up by the atoms' potentials in each slab's middle, and followed to the interface along any field there. The spin–orbit shifts of BiPO₄ are HSE06's own, on that build. They're how far the whole zone's edges move, against the mean potential, when the coupling is turned on. The spin–orbit shifts of AgCd₂GaS₄ are from r²SCAN in VASP.", "check_against_measurements": {"summary": "The valence offsets were compared with published measurements on 103 pairs, whatever face was measured, and the conduction offsets on 40, many of them derived from measured gaps. They were 0.91 and 0.93 eV off (root mean square). Half of the valence offsets were within 0.38 eV, but 19 missed by over 1 eV, and the worst by 3.9 eV. Sorted afterwards, those with a face that is said to be made neutral by a partly filled plane, or with a warning of a field, did no better than predicting no change, and those with a gap of over 6 eV were about 1.2 eV off. The work and the dipole are unchecked. About a fifth of the library was added after this comparison: most of its magnets, ordered alloys and semimetals, every crystal of over 24 atoms, and those with Pr, Nd or a noble gas.", "properties": {"valence offset": {"bar": "missed, with a mean error in a change of 0.92 eV, against a bar of 0.35 and 1.76 for predicting no change", "least_change_taken_as_resolved": "0.95 eV"}, "conduction offset": {"bar": "missed, with a mean error in a change of 0.70 eV, against a bar of 0.35 and 1.42 for predicting no change", "least_change_taken_as_resolved": "0.95 eV"}}}, "warnings": ["Nothing tests how far the two crystals would react in time, or whether this interface could be grown. Other faces, endings or oxygen contents can give very different values."], "caution": "Some of these results are doubtful; see the notes after them.", "substrate": {"formula": "BiPO4", "space_group": "P3_121", "lattice_lengths_A": [6.953, 6.953, 6.444], "face": "(10-10)", "cells_in_the_ending": 1, "outer_planes_before_relaxing": "O₂, BiP at 0.9 Å, O₂ at 1.8 Å, O at 2.4 Å", "on_the_relaxed_bare_face": "each element's outermost atom lies at a depth of 0.0 Å for O, 0.8 Å for P and 1.0 Å for Bi", "hse06_gap_eV": 4.91, "r2scan_rvv10_gap_without_spin_orbit_coupling_eV": 4.89, "spin_orbit_coupling_included": true, "bare_ionisation_energy_eV": 8.8, "bare_electron_affinity_eV": 3.89}, "film": {"formula": "AgCd2GaS4", "space_group": "Pmn2_1", "lattice_lengths_A": [8.135, 6.902, 6.609], "face": "(100)", "cells_in_the_ending": 1, "outer_planes_before_relaxing": "AgGaS₂, Cd₂S₂ at 2.0 Å", "on_the_relaxed_bare_face": "each element's outermost atom lies at a depth of 0.0 Å for S, 0.7 Å for Ga, 0.8 Å for Ag and 2.1 Å for Cd", "note": "The lattice lengths are the unstrained crystal's, and the bare levels the strained film's.", "hse06_gap_eV": 2.23, "r2scan_rvv10_gap_without_spin_orbit_coupling_eV": 1.56, "spin_orbit_coupling_included": true, "bare_ionisation_energy_eV": 6.6, "bare_electron_affinity_eV": 4.37}, "fit": "1 cell of AgCd₂GaS₄(100) on 1 of BiPO₄(10-10), in 44.8 Å² and 102 atoms; the film is strained by +0.7% and −2.5% in the plane and +1.0% along its normal", "values": {"valence_offset_eV": 2.16, "conduction_offset_eV": -0.53, "work_of_separation_J_per_m2": 0.9, "shortest_distance_across_A": 1.91, "interface_dipole_eV": -0.04, "alignment": "straddling (type I), with the lower conduction edge in AgCd₂GaS₄ and the higher valence edge in AgCd₂GaS₄"}, "standard_errors": {"work_of_separation_J_per_m2": 0.01, "valence_offset_eV": 0.06, "conduction_offset_eV": 0.06, "interface_dipole_eV": 0.09, "shortest_distance_across_A": 0.18}, "definitions": {"valence_offset_eV": "The film's valence edge less the substrate's.", "conduction_offset_eV": "The film's conduction edge less the substrate's.", "work_of_separation_J_per_m2": "The energy to part the interface into two relaxed slabs, with the film still strained.", "shortest_distance_across_A": "The shortest distance between an atom of the substrate and one of the film.", "interface_dipole_eV": "How far joining raises the film's levels against the substrate's, from where a common vacuum level puts them.", "standard_errors": "Rough allowances for tied endings, a field in a slab, charge in r²SCAN's bands or a semimetal's gap on the k-mesh. They aren't statistical, and leave out the method's own error."}, "search": ["the learned potential PET-MAD, with D3's dispersion, relaxed 64 placings of 2 pairs of endings in its first search and 128 more in its further one, and has a work of separation of 0.89 J/m² for the reported placing", "BiPO₄ ends, before relaxing and in one cell of its face, in O₂, BiP at 0.9 Å, O₂ at 1.8 Å, O at 2.4 Å", "AgCd₂GaS₄ ends, before relaxing and in one cell of its face, in AgGaS₂, Cd₂S₂ at 2.0 Å"], "other_endings": ["in the same DFT with AgCd₂GaS₄ ending in Cd₂S₂, AgGaS₂ at 2.2 Å, which ranks 0.02 J/m² behind: valence offset +2.03 eV, conduction offset −0.65 eV, dipole −0.22 eV and work of separation 0.88 J/m², with a bare ionisation energy of 6.54 eV for AgCd₂GaS₄ and Cd–O nearest across (its joined cell's furthest atom, of O, moved 0.40 Å)", "in the same functional, on the earlier build, with BiPO₄ ending in O, BiO at 0.8 Å, PO at 1.3 Å, O at 2.4 Å (the cut goes through a plane of Bi₂PO₂, and leaves it partly filled, with BiPO), which ranks 0.45 J/m² behind: valence offset +1.63 eV, conduction offset −1.05 eV, dipole −0.72 eV and work of separation 0.69 J/m², with a bare ionisation energy of 8.94 eV for BiPO₄ and Ga–O nearest across (its joined cell's furthest atom, of O, moved 2.74 Å; less sure, for a rearranged joined cell and a rearranged bare slab)", "in the same functional, on the earlier build, with BiPO₄ ending in O, BiO at 0.8 Å, PO at 1.3 Å, O at 2.4 Å (the cut goes through a plane of Bi₂PO₂, and leaves it partly filled, with BiPO) and AgCd₂GaS₄ ending in Cd₂S₂, AgGaS₂ at 2.2 Å, which ranks 0.77 J/m² behind: valence offset +2.01 eV, conduction offset −0.67 eV, dipole −0.39 eV and work of separation 0.37 J/m², with a bare ionisation energy of 8.94 eV for BiPO₄, a bare ionisation energy of 6.54 eV for AgCd₂GaS₄ and Cd–O nearest across (its joined cell's furthest atom, of O, moved 2.22 Å; less sure, for a rearranged joined cell and a rearranged bare slab)", "in the potential alone with BiPO₄ ending in O, O₂ at 0.9 Å, BiP at 1.3 Å, BiO₂ at 1.6 Å and AgCd₂GaS₄ ending in Cd₂S₂, AgGaS₂ at 2.2 Å, from a further search, which ranks 0.07 J/m² behind there; it didn't go on to DFT"], "bonding": "shortest distance across 1.91 Å (Ga–O, the film's atom first); contacts within 1.17 times their covalent radii and 0.7 Å of both atoms' shortest: Ga–O 2.2 per nm² at 1.91 Å, S–Bi 2.2 per nm² at 2.73 Å", "structure": {"cell_A": [[6.444, 0.0, 0.0], [0.0, 6.953, 0.0], [0.0, 0.0, 56.0]], "symbols": "O O O P Bi O O Bi P O O O O O Bi P O O O O O P Bi O O Bi P O O O O O Bi P O O O O O P Bi O O Bi P O O O O O Bi P O O S Cd Cd S Ag Ga S S S Cd Cd S Ag Ga S S S Cd Cd S Ag Ga S S S Cd Cd S Ag Ga S S S Cd Cd S Ag Ga S S S Cd Cd S Ag Ga S S", "substrate_atoms": 54, "positions_from_the_learned_potential_A": [[5.32, 5.37, 7.19], [5.4, 1.58, 7.69], [0.8, 3.93, 8.1], [6.35, 5.18, 8.3], [3.38, 5.22, 8.5], [3.36, 2.84, 8.6], [0.88, 6.34, 8.52], [0.89, 1.84, 8.83], [4.37, 1.71, 8.81], [3.53, 0.46, 9.08], [5.42, 4.99, 9.56], [5.31, 2.01, 10.06], [3.01, 4.81, 10.72], [1.14, 3.04, 10.88], [5.37, 3.67, 11.65], [2.17, 3.92, 11.63], [3.18, 3.03, 12.39], [1.31, 4.77, 12.58], [5.6, 1.91, 13.06], [5.32, 4.79, 13.89], [0.84, 0.27, 14.01], [0.0, 1.53, 14.28], [3.22, 1.67, 14.52], [3.27, 6.09, 14.64], [1.03, 2.61, 14.66], [1.07, 5.14, 14.77], [4.3, 5.0, 15.01], [3.45, 3.75, 15.29], [5.42, 1.31, 15.41], [5.14, 5.39, 16.24], [2.99, 1.29, 16.71], [1.12, 6.51, 16.91], [5.37, 0.14, 17.66], [2.15, 0.42, 17.66], [3.18, 6.51, 18.41], [1.31, 1.29, 18.61], [5.56, 5.41, 19.15], [5.36, 1.35, 19.96], [0.86, 3.77, 20.0], [0.02, 5.0, 20.32], [3.23, 5.17, 20.53], [3.29, 2.64, 20.67], [1.05, 6.09, 20.69], [1.11, 1.67, 20.78], [4.31, 1.56, 21.08], [3.46, 0.29, 21.31], [5.46, 4.77, 21.48], [5.1, 1.93, 22.34], [2.98, 4.78, 22.73], [1.06, 3.07, 22.84], [5.47, 3.74, 23.62], [1.95, 4.1, 23.63], [2.83, 3.31, 24.65], [0.9, 5.0, 24.27], [2.83, 2.94, 48.81], [2.05, 5.02, 47.86], [5.06, 3.31, 47.93], [6.09, 5.58, 48.23], [2.37, 2.22, 46.45], [5.43, 6.6, 46.33], [6.23, 1.8, 46.32], [3.14, 6.67, 46.32], [6.14, 5.57, 44.41], [5.47, 3.13, 44.32], [2.23, 5.62, 44.23], [2.93, 3.17, 44.14], [5.52, 6.72, 42.22], [2.24, 2.13, 42.22], [2.98, 6.92, 42.22], [6.42, 2.15, 42.22], [2.93, 3.17, 40.31], [2.23, 5.61, 40.2], [5.45, 3.14, 40.13], [6.15, 5.58, 40.02], [2.29, 2.02, 38.11], [5.47, 6.62, 38.11], [6.2, 1.83, 38.11], [3.2, 6.6, 38.11], [6.15, 5.58, 36.2], [5.46, 3.14, 36.1], [2.23, 5.6, 36.02], [2.94, 3.17, 35.91], [5.52, 6.72, 34.0], [2.24, 2.13, 34.0], [2.98, 6.92, 34.0], [6.42, 2.15, 34.0], [2.93, 3.17, 32.1], [2.23, 5.61, 31.99], [5.45, 3.14, 31.91], [6.15, 5.58, 31.8], [2.26, 1.94, 29.97], [5.44, 6.62, 29.91], [6.16, 1.82, 29.9], [3.18, 6.54, 29.85], [6.23, 5.55, 28.06], [5.39, 3.15, 27.89], [2.3, 5.71, 27.57], [2.86, 3.22, 27.85], [5.19, 0.03, 26.38], [2.18, 2.13, 25.99], [2.9, 0.07, 25.56], [6.34, 2.19, 25.76]], "relaxed_positions_A": [[5.32, 5.37, 7.19], [5.4, 1.58, 7.69], [0.8, 3.93, 8.1], [6.35, 5.18, 8.3], [3.38, 5.22, 8.5], [3.36, 2.84, 8.6], [0.88, 6.34, 8.52], [0.89, 1.84, 8.83], [4.37, 1.71, 8.81], [3.53, 0.46, 9.08], [5.42, 4.99, 9.56], [5.31, 2.01, 10.06], [3.01, 4.81, 10.72], [1.14, 3.04, 10.88], [5.37, 3.67, 11.65], [2.17, 3.92, 11.63], [3.18, 3.03, 12.39], [1.31, 4.77, 12.58], [5.6, 1.91, 13.06], [5.32, 4.79, 13.89], [0.84, 0.27, 14.01], [0.0, 1.53, 14.28], [3.22, 1.67, 14.52], [3.27, 6.09, 14.64], [1.03, 2.61, 14.66], [1.07, 5.14, 14.77], [4.3, 5.0, 15.01], [3.45, 3.75, 15.29], [5.42, 1.31, 15.41], [5.14, 5.39, 16.24], [2.99, 1.29, 16.71], [1.12, 6.51, 16.91], [5.37, 0.14, 17.66], [2.15, 0.42, 17.66], [3.18, 6.51, 18.41], [1.31, 1.29, 18.61], [5.59, 5.38, 19.07], [5.34, 1.31, 19.95], [0.84, 3.71, 19.98], [0.01, 4.97, 20.28], [3.22, 5.13, 20.53], [3.27, 2.59, 20.71], [1.04, 6.05, 20.64], [1.09, 1.64, 20.8], [4.3, 1.51, 21.08], [3.46, 0.24, 21.31], [5.44, 4.75, 21.43], [5.12, 1.87, 22.34], [2.94, 4.8, 22.69], [1.05, 3.07, 22.82], [5.46, 3.69, 23.64], [1.93, 4.1, 23.61], [2.83, 3.34, 24.62], [0.87, 4.99, 24.25], [2.83, 2.96, 48.78], [2.05, 5.05, 47.83], [5.06, 3.33, 47.91], [6.09, 5.6, 48.21], [2.37, 2.24, 46.42], [5.43, 6.62, 46.3], [6.24, 1.82, 46.29], [3.14, 6.69, 46.3], [6.14, 5.6, 44.38], [5.47, 3.15, 44.29], [2.23, 5.64, 44.2], [2.93, 3.19, 44.11], [5.52, 6.75, 42.19], [2.24, 2.15, 42.19], [2.98, 6.94, 42.19], [6.42, 2.17, 42.19], [2.93, 3.19, 40.29], [2.23, 5.63, 40.18], [5.45, 3.17, 40.1], [6.15, 5.6, 39.99], [2.29, 2.05, 38.08], [5.47, 6.64, 38.08], [6.2, 1.85, 38.09], [3.2, 6.62, 38.08], [6.16, 5.61, 36.17], [5.46, 3.17, 36.07], [2.23, 5.63, 35.99], [2.94, 3.19, 35.88], [5.52, 6.75, 33.98], [2.24, 2.15, 33.98], [2.98, 6.94, 33.98], [6.42, 2.17, 33.98], [2.93, 3.19, 32.07], [2.23, 5.63, 31.96], [5.45, 3.17, 31.89], [6.15, 5.6, 31.78], [2.27, 1.96, 29.96], [5.43, 6.63, 29.89], [6.17, 1.84, 29.86], [3.18, 6.56, 29.81], [6.23, 5.57, 28.02], [5.38, 3.18, 27.87], [2.31, 5.74, 27.53], [2.85, 3.25, 27.82], [5.13, 0.01, 26.35], [2.17, 2.15, 25.97], [2.87, 0.1, 25.48], [6.32, 2.17, 25.74]], "largest_force_eV_per_A": 0.055}, "notes_on_the_results": {"warnings": ["Another arrangement ties with the reported one, so its values could have come first.", "A pair of endings that didn't go on to DFT is about as low in the potential, and the standard errors don't allow for it.", "The comparison with measurements was made on an earlier build than this pair's runs, and wasn't repeated on theirs.", "The comparison with measurements had no search of the whole zone, and took every spin–orbit shift from r²SCAN, so it doesn't test how the edges of BiPO₄ are found here."]}, "run_times": ["structure search with the learned potential PET-MAD and D3 (102 atoms): 518 s on 16 vCPUs (AMD EPYC).", "r²SCAN+rVV10 potentials and edges of a bulk crystal in our DFT code, 2 runs (16 to 18 atoms): 7 to 10 s each on 16 vCPUs (AMD EPYC).", "HSE06 band edges of a bulk crystal in our DFT code, 2 runs (16 to 18 atoms): 14 to 23 s each on 16 vCPUs (AMD EPYC).", "r²SCAN+rVV10 relaxation of a slab in our DFT code, 5 runs (48 to 102 atoms): 29 to 405 s each on 16 vCPUs (AMD EPYC).", "r²SCAN+rVV10 single point of a slab in our DFT code, 5 runs (48 to 102 atoms): 26 to 143 s each on 16 vCPUs (AMD EPYC).", "structure search with the learned potential PET-MAD and D3 (102 atoms): 574 s on 16 vCPUs (AMD EPYC).", "r²SCAN+rVV10 single point of a slab in our DFT code, 3 runs (102 atoms): 83 to 224 s each on 16 vCPUs (AMD EPYC, Intel Xeon).", "r²SCAN+rVV10 single point of a slab in our DFT code, 4 runs (48 to 54 atoms): 37 to 58 s each on 8 vCPUs (AMD EPYC).", "potentials and band edges of a bulk crystal in our DFT code, in r²SCAN+rVV10, 2 runs (16 to 18 atoms): 7 to 8 s each on 16 vCPUs (AMD EPYC, Intel Xeon).", "r²SCAN+rVV10 relaxation of a slab in our DFT code, 2 runs (102 atoms): 231 to 560 s each on 16 vCPUs (AMD EPYC, Intel Xeon).", "r²SCAN+rVV10 relaxation of a slab in our DFT code, 2 runs (48 to 54 atoms): 86 to 89 s each on 8 vCPUs (Intel Xeon).", "energies of bare slabs, with their faces cut and relaxed, in the learned potential PET-MAD with D3, 2 runs (54 atoms): 94 to 96 s each on 4 vCPUs (AMD EPYC).", "HSE06 band edges of BiPO₄, at listed points and over the zone, in our DFT code (18 atoms): 28 s on 16 vCPUs (AMD EPYC).", "HSE06 band edges of BiPO₄ over the zone, without and with spin–orbit coupling, each started from r²SCAN, in our DFT code (18 atoms): 442 s on 16 vCPUs (Intel Xeon).", "HSE06 band edges of AgCd₂GaS₄, at listed points and over the zone, in our DFT code (16 atoms): 19 s on 16 vCPUs (AMD EPYC)."]}